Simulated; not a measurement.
{"property": "energy of a planar fault in a random alloy", "host": "Ag", "host_structure": "fcc", "alloy": "Ag(1−x)Zn(x) at x = 0.167", "fault": "midpoint of the slip by 1/6[1 1 -2] on (1 1 1)", "series": ["The midpoint of the slip by 1/6[1 1 -2] on (1 1 1) in fcc Ag(1−x)Zn(x)"], "definition": "The energy is the excess over the same cell before it slips, for each unit of area. The midpoint lies at or near the top of the slip's barrier. It's the mean over six planes, each slipped in turn, with no atoms changing places, and so with no segregation. The alloy is taken as random, in the host's structure, and needn't be stable so.", "method": "r²SCAN, with plane waves and PAW, in a leaning periodic cell of 72 atoms with no vacuum, and one fault in its 14 Å. The cell is a special quasirandom one of our own making, with as many guests in each plane, annealed so that their pairs, and the changes in those on slipping, are near a random alloy's. Its volume and atoms were relaxed. After each slip the atoms and the cell's height relaxed again, with each atomic plane's centre held sideways. The plane waves faded out smoothly about a cutoff of 420 eV, with Gaussian smearing of 0.2 eV, and energies are taken to zero width. It was relaxed on 3×3×2 k-points, and its energy is on 6×6×4. The DFT code's search for lower electronic states ran on each final structure, on the coarser mesh, and included magnetic ones. PBEsol and RPBE repeated every slip as single points on r²SCAN's structures, at 330 and 330 eV. The structures were scaled by 0.988 for PBEsol and 1.026 for RPBE, which brings the pure host to that functional's own volume. There is no spin–orbit coupling, and no vibration or temperature. r²SCAN took 3 such cells, from different seeds, and the energy is their mean. The other methods took the first alone, and add r²SCAN's change from that to the mean. The details below are the first's.", "known_errors": "The energy of slip hasn't been checked against measurements. Denser k-meshes moved three metallic alloys' energies by about 2 mJ/m² or less, which is up to a third of a small one. Six pure metals in this short cell were within 3 mJ/m² of their own records, which is 16% for Ag. Dilute cells from different seeds can be alike, and then understate the error. ", "fault_energy_mJ_per_m2": {"r2SCAN": 88.8, "PBEsol": 97.8, "RPBE": 71.6}, "agreement": "The methods agree on the sign. They span 26.2, or 30% of their mean size.", "by_cell_r2SCAN_mJ_per_m2": [89.6, 90.5, 86.1], "by_slip_mJ_per_m2": {"r2SCAN": [92.9, 87.4, 79.2, 99.4, 91.1, 87.7], "PBEsol": [102, 94.8, 88.3, 109, 100, 97.2], "RPBE": [74.8, 69.6, 65.4, 80.4, 73.3, 71.5]}, "standard_deviation_of_single_slips_r2SCAN_mJ_per_m2": 6.7, "at_the_fault_r2SCAN": {"on_the_coarser_mesh_mJ_per_m2": 83.2, "expansion_along_the_normal_ang": 0.07, "bonds_across_a_plane": {"Ag–Ag": {"count": 20.5, "mean_ang": 2.92}, "Ag–Zn": {"count": 6.8, "mean_ang": 2.784}, "Zn–Zn": {"count": 0.7, "mean_ang": 2.838}}}, "before_the_slip_r2SCAN": {"a_ang": 4.064, "a_over_the_host's": 0.9899, "bonds_in_the_cell": {"Ag–Ag": {"count": 299.0, "mean_ang": 2.887}, "Ag–Zn": {"count": 122.0, "mean_ang": 2.84}, "Zn–Zn": {"count": 11.0, "mean_ang": 2.895}}, "mean_bader_charges_e": {"Ag": -0.06, "Zn": 0.28}, "cell_ang": [[8.62, -4.977, 0.0], [0.0, 9.954, 0.0], [0.0, 0.0, 14.077]], "atoms_ang": ["Ag 1.460 0.802 1.153", "Ag 2.877 3.335 1.192", "Ag 4.273 0.813 1.181", "Ag 5.776 3.378 1.170", "Ag 7.163 0.826 1.173", "Ag -0.013 8.337 1.204", "Ag 1.432 5.843 1.177", "Zn 2.868 -1.640 1.183", "Ag 4.322 5.863 1.147", "Ag 5.718 -1.710 1.187", "Zn 7.183 -4.150 1.154", "Ag -0.023 3.279 1.147", "Ag 2.840 1.695 3.610", "Ag 4.354 4.186 3.511", "Ag 5.719 1.711 3.532", "Zn 7.180 4.153 3.503", "Ag -0.028 6.658 3.532", "Ag 1.438 -0.837 3.520", "Ag 2.896 6.630 3.508", "Ag 4.285 -0.849 3.519", "Zn 5.726 -3.317 3.530", "Ag 7.132 -0.834 3.513", "Ag -0.107 1.599 3.462", "Ag 1.393 4.128 3.521", "Ag 0.019 0.051 5.859", "Zn 1.393 2.485 5.841", "Ag 2.841 0.056 5.944", "Zn 4.316 2.480 5.863", "Ag 5.716 0.056 5.881", "Ag 7.182 2.530 5.849", "Ag 0.006 4.970 5.865", "Ag 1.471 7.463 5.886", "Ag 2.877 4.877 5.862", "Ag 4.297 -2.491 5.891", "Ag 5.752 4.980 5.811", "Ag 7.158 -2.467 5.833", "Zn 1.418 0.816 8.232", "Ag 2.869 3.224 8.156", "Ag 4.267 0.748 8.249", "Ag 5.712 3.280 8.173", "Ag 7.214 0.827 8.219", "Ag 0.048 8.338 8.211", "Ag 1.482 5.839 8.221", "Zn 2.883 -1.678 8.217", "Ag 4.327 5.776 8.261", "Ag 5.727 -1.689 8.249", "Ag 7.184 -4.152 8.201", "Ag 0.049 3.278 8.156", "Ag 2.883 1.647 10.567", "Zn 4.311 4.104 10.536", "Ag 5.754 1.665 10.553", "Ag 7.116 4.167 10.540", "Ag 0.045 6.659 10.579", "Ag 1.477 -0.817 10.524", "Ag 2.980 6.614 10.581", "Ag 4.328 -0.891 10.633", "Zn 5.782 -3.323 10.555", "Ag 7.209 -0.844 10.546", "Ag -0.015 1.649 10.521", "Ag 1.495 4.147 10.536", "Ag 0.003 0.007 12.900", "Ag 1.441 2.465 12.894", "Zn 2.886 0.028 12.911", "Ag 4.313 2.488 12.893", "Ag 5.709 -0.016 12.924", "Ag 7.214 2.491 12.905", "Ag 0.014 4.980 12.900", "Ag 1.558 7.549 12.946", "Ag 2.888 4.983 12.890", "Zn 4.307 -2.458 12.934", "Ag 5.710 5.020 12.849", "Ag 7.121 -2.508 12.884"]}, "run_times": ["r²SCAN relaxation of the perfect crystal, in the DFT code (1 atoms): 11 s on 8 vCPUs (AMD EPYC).", "r²SCAN relaxation and single point of the perfect alloy, in the DFT code, 3 runs (72 atoms): 1,006 to 1,750 s each on 16 vCPUs (AMD EPYC, Intel Xeon).", "r²SCAN relaxation and single point of the alloy, slipped on one plane, in the DFT code, 18 runs (72 atoms): 671 to 2,173 s each on 16 vCPUs (AMD EPYC, AMD EPYC 9755, Intel Xeon).", "PBEsol search for the perfect crystal's volume, in the DFT code (1 atoms): 5 s on 8 vCPUs (AMD EPYC).", "PBEsol single points on r²SCAN's structures, in the DFT code, 7 runs (72 atoms): 256 to 645 s each on 16 vCPUs (AMD EPYC, AMD EPYC 9755, Intel Xeon).", "RPBE search for the perfect crystal's volume, in the DFT code (1 atoms): 6 s on 8 vCPUs (AMD EPYC).", "RPBE single points on r²SCAN's structures, in the DFT code, 7 runs (72 atoms): 180 to 765 s each on 16 vCPUs (AMD EPYC 9755, AMD EPYC 9R45, Intel Xeon)."]}